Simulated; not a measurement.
{"material": "P2₁/m TiS₃(10-1) on P2₁/c Ca₃WO₆(10-1)", "family": "junctions of semiconductors and insulators", "design": {"substrate": "Ca3WO6", "film": "TiS3", "fit": 1}, "method": "One abrupt interface between two stoichiometric slabs in vacuum, at 0 K, with the film strained to the substrate. Indices are on the axes of each space group's standard setting. Each crystal was relaxed beforehand in r²SCAN+rVV10 in VASP. The learned potential PET-MAD ranked its faces and endings, and with D3 chose the arrangement, and but for magnetic metals and some other magnets set the film's thinning and inner displacements and each slab's far face, which DFT holds as they are. r²SCAN+rVV10 in our DFT code (PAW, 480 eV, dipole correction) relaxed up to 6 Å on each side of the interface, and the same atoms of each slab alone, for up to three pairs of endings. The values are those of the pair with the highest work of separation less the cost of its two cuts, which is the potential's less what the bare slabs gain in DFT. Band edges are those of the unstrained bulk crystals in HSE06, plus any spin–orbit shift from r²SCAN in VASP, lined up by the atoms' potentials in each slab's middle, and followed to the interface along any field there.", "check_against_measurements": {"summary": "The valence offsets were compared with published measurements on 103 pairs, whatever face was measured, and the conduction offsets on 40, many of them derived from measured gaps. They were 0.91 and 0.93 eV off (root mean square). Half of the valence offsets were within 0.38 eV, but 19 missed by over 1 eV, and the worst by 3.9 eV. Sorted afterwards, those with a face that is said to be made neutral by a partly filled plane, or with a warning of a field, did no better than predicting no change, and those with a gap of over 6 eV were about 1.2 eV off. The work and the dipole are unchecked. About a fifth of the library was added after this comparison: most of its magnets, ordered alloys and semimetals, every crystal of over 24 atoms, and those with Pr, Nd or a noble gas.", "properties": {"valence offset": {"bar": "missed, with a mean error in a change of 0.92 eV, against a bar of 0.35 and 1.76 for predicting no change", "least_change_taken_as_resolved": "0.95 eV"}, "conduction offset": {"bar": "missed, with a mean error in a change of 0.70 eV, against a bar of 0.35 and 1.42 for predicting no change", "least_change_taken_as_resolved": "0.95 eV"}}}, "warnings": ["Nothing tests how far the two crystals would react in time, or whether this interface could be grown. Other faces, endings or oxygen contents can give very different values."], "substrate": {"formula": "Ca3WO6", "space_group": "P2_1/c", "lattice_lengths_A": [5.518, 5.811, 9.664], "face": "(10-1)", "cells_in_the_ending": 1, "outer_planes_before_relaxing": "O₂, O at 0.5 Å, Ca₃W at 1.2 Å, O₂ at 2.0 Å", "on_the_relaxed_bare_face": "each element's outermost atom lies at a depth of 0.0 Å for O, 0.6 Å for Ca and 1.0 Å for W", "hse06_gap_eV": 4.62, "r2scan_rvv10_gap_without_spin_orbit_coupling_eV": 3.63, "spin_orbit_coupling_included": true, "bare_ionisation_energy_eV": 7.21, "bare_electron_affinity_eV": 2.59}, "film": {"formula": "TiS3", "space_group": "P2_1/m", "lattice_lengths_A": [4.988, 3.403, 8.81], "face": "(10-1)", "cells_in_the_ending": 1, "outer_planes_before_relaxing": "S, S₂ at 0.4 Å, Ti at 0.7 Å, Ti at 1.9 Å", "on_the_relaxed_bare_face": "each element's outermost atom lies at a depth of 0.0 Å for S and 0.9 Å for Ti", "note": "The lattice lengths are the unstrained crystal's, and the bare levels the strained film's.", "hse06_gap_eV": 1.09, "r2scan_rvv10_gap_without_spin_orbit_coupling_eV": 0.49, "spin_orbit_coupling_included": false, "bare_ionisation_energy_eV": 5.65, "bare_electron_affinity_eV": 4.57}, "fit": "3 cells of TiS₃(10-1) on 2 of Ca₃WO₆(10-1), with [111] along [111], in 92.6 Å² and 260 atoms; the film is strained by −0.8% and −4.2% in the plane and +2.0% along its normal", "values": {"valence_offset_eV": 2.36, "conduction_offset_eV": -1.18, "work_of_separation_J_per_m2": 0.74, "shortest_distance_across_A": 1.8, "interface_dipole_eV": 0.8, "alignment": "straddling (type I), with the lower conduction edge in TiS₃ and the higher valence edge in TiS₃"}, "standard_errors": {}, "definitions": {"valence_offset_eV": "The film's valence edge less the substrate's.", "conduction_offset_eV": "The film's conduction edge less the substrate's.", "work_of_separation_J_per_m2": "The energy to part the interface into two relaxed slabs, with the film still strained.", "shortest_distance_across_A": "The shortest distance between an atom of the substrate and one of the film.", "interface_dipole_eV": "How far joining raises the film's levels against the substrate's, from where a common vacuum level puts them."}, "search": ["the learned potential PET-MAD, with D3's dispersion, relaxed 64 placings of 2 pairs of endings, and has a work of separation of 0.79 J/m² for this one", "Ca₃WO₆ ends, before relaxing and in one cell of its face, in O₂, O at 0.5 Å, Ca₃W at 1.2 Å, O₂ at 2.0 Å", "TiS₃ ends, before relaxing and in one cell of its face, in S, S₂ at 0.4 Å, Ti at 0.7 Å, Ti at 1.9 Å"], "other_endings": ["in the same DFT with Ca₃WO₆ ending in O, O₂ at 0.8 Å, Ca₃W at 1.6 Å, O₂ at 2.3 Å (the cut goes through a plane of O₂, and leaves it partly filled, with O), which ranks 0.23 J/m² behind: valence offset +1.99 eV, conduction offset −1.54 eV, dipole +0.56 eV and work of separation 0.61 J/m², with a bare ionisation energy of 7.09 eV for Ca₃WO₆ and Ti–O nearest across (its joined cell's furthest atom, of S, moved 1.14 Å)"], "bonding": "shortest distance across 1.80 Å (Ti–O, the film's atom first); contacts within 1.17 times their covalent radii and 0.7 Å of both atoms' shortest: Ti–O 2.2 per nm² at 1.80–1.90 Å, S–W 1.1 per nm² at 2.68 Å, S–Ca 5.4 per nm² at 2.83–3.04 Å", "structure": {"cell_A": [[5.811, 7.967, 0.0], [-5.811, 7.967, 0.0], [0.0, 0.0, 56.0]], "symbols": "O O O Ca Ca W Ca O O O O O O Ca Ca W Ca O O O O O O Ca Ca W Ca O O O O O O Ca Ca W Ca O O O O O O Ca Ca W Ca O O O O O O Ca Ca W Ca O O O O O O Ca Ca W Ca O O O O O O Ca Ca W Ca O O O O O O Ca Ca W Ca O O O O O O Ca Ca W Ca O O O O O O Ca Ca W Ca O O O O O O Ca Ca W Ca O O O O O O Ca Ca W Ca O O O O O O Ca Ca W Ca O O O S S S Ti Ti S S S S S S Ti Ti S S S S S S Ti Ti S S S S S S Ti Ti S S S S S S Ti Ti S S S S S S Ti Ti S S S S S S Ti Ti S S S S S S Ti Ti S S S S S S Ti Ti S S S S S S Ti Ti S S S S S S Ti Ti S S S S S S Ti Ti S S S S S S Ti Ti S S S S S S Ti Ti S S S S S S Ti Ti S S S", "substrate_atoms": 140, "positions_from_the_learned_potential_A": [[-3.44, 8.03, 7.19], [1.78, 3.94, 7.41], [-0.29, 5.63, 7.37], [-2.71, 9.96, 7.94], [0.33, 7.88, 7.86], [0.11, 4.01, 8.18], [3.14, 6.05, 7.83], [-0.35, 10.22, 7.79], [-1.67, 12.19, 9.0], [4.17, 7.49, 9.43], [0.8, 4.12, 9.88], [1.39, 7.25, 9.89], [-3.27, 9.65, 10.17], [-0.34, 13.93, 10.81], [-2.91, 11.89, 10.84], [2.93, 7.86, 10.82], [0.38, 1.94, 11.12], [3.23, 6.09, 11.52], [-1.31, 8.5, 11.83], [-1.05, 11.45, 12.09], [-3.92, 8.3, 12.43], [1.6, 3.34, 12.7], [0.31, 5.71, 12.98], [-2.56, 9.84, 13.53], [-0.0, 7.9, 13.62], [-0.0, 3.92, 13.62], [2.56, 5.96, 13.71], [-0.31, 10.09, 14.26], [-1.6, 12.46, 14.54], [3.92, 7.5, 14.81], [1.02, 4.33, 15.19], [1.3, 7.34, 15.46], [-3.22, 9.71, 15.74], [-0.35, 13.84, 16.29], [-2.91, 11.9, 16.38], [2.91, 7.92, 16.38], [0.35, 1.99, 16.47], [3.22, 6.13, 17.02], [-1.3, 8.49, 17.3], [-1.02, 11.5, 17.57], [-3.92, 8.33, 17.95], [1.6, 3.38, 18.22], [0.31, 5.74, 18.5], [-2.56, 9.88, 19.05], [-0.0, 7.93, 19.14], [0.0, 3.95, 19.14], [2.56, 5.99, 19.23], [-0.31, 10.13, 19.78], [-1.6, 12.49, 20.06], [3.92, 7.54, 20.33], [1.07, 4.45, 20.64], [1.29, 7.43, 20.98], [-3.18, 9.73, 21.27], [-0.32, 13.86, 21.74], [-2.95, 11.88, 21.91], [2.88, 7.94, 21.94], [0.35, 1.62, 21.86], [3.21, 6.14, 22.52], [-1.22, 8.38, 22.76], [-0.89, 11.73, 22.84], [-4.0, 8.41, 23.4], [1.93, 3.75, 24.15], [0.3, 5.75, 24.33], [-3.08, 9.73, 25.19], [-0.08, 15.74, 24.73], [-0.01, 3.87, 24.32], [2.62, 5.91, 24.69], [-0.61, 10.24, 25.02], [-1.22, 12.74, 25.65], [3.54, 7.74, 25.69], [2.37, 8.03, 7.19], [1.78, 11.9, 7.41], [-0.29, 13.59, 7.37], [3.1, 9.96, 7.94], [-5.48, 7.88, 7.86], [0.11, 11.98, 8.18], [-2.67, 6.05, 7.83], [-0.35, 2.25, 7.79], [-1.67, 4.22, 9.0], [-1.64, 7.49, 9.43], [0.8, 12.08, 9.88], [-4.42, 7.25, 9.89], [2.54, 9.65, 10.17], [-0.34, 5.96, 10.81], [2.9, 11.89, 10.84], [-2.88, 7.86, 10.82], [0.38, 9.9, 11.12], [-2.58, 6.09, 11.52], [4.5, 8.5, 11.83], [-1.05, 3.48, 12.09], [1.89, 8.3, 12.43], [1.6, 11.31, 12.7], [0.31, 13.67, 12.98], [3.25, 9.84, 13.53], [-0.0, 15.87, 13.62], [-0.0, 11.88, 13.62], [-3.25, 5.96, 13.71], [-0.31, 2.12, 14.26], [-1.6, 4.49, 14.54], [-1.89, 7.5, 14.81], [1.02, 12.3, 15.19], [-4.51, 7.34, 15.46], [2.59, 9.71, 15.74], [-0.35, 5.88, 16.29], [2.91, 11.9, 16.38], [-2.91, 7.92, 16.38], [0.35, 9.96, 16.47], [-2.59, 6.13, 17.02], [4.51, 8.49, 17.3], [-1.02, 3.54, 17.57], [1.89, 8.33, 17.95], [1.6, 11.34, 18.22], [0.31, 13.71, 18.5], [3.25, 9.88, 19.05], [0.0, 15.9, 19.14], [0.0, 11.92, 19.14], [-3.25, 5.99, 19.23], [-0.31, 2.16, 19.78], [-1.6, 4.52, 20.06], [-1.89, 7.54, 20.33], [1.07, 12.33, 20.69], [-4.52, 7.42, 20.98], [2.63, 9.74, 21.29], [-0.35, 6.0, 21.73], [2.93, 11.92, 21.89], [-2.86, 7.94, 21.96], [0.36, 9.84, 21.95], [-2.58, 6.12, 22.53], [4.45, 8.49, 22.92], [-0.59, 3.63, 22.64], [1.79, 8.32, 23.46], [1.65, 11.27, 23.81], [0.51, 13.7, 23.97], [3.19, 9.84, 24.79], [-0.32, 7.95, 24.88], [-0.02, 11.88, 24.43], [-3.09, 5.88, 24.81], [0.09, 2.13, 24.97], [-1.63, 4.1, 25.13], [-2.35, 7.72, 25.58], [3.58, 7.88, 48.81], [0.38, 1.78, 48.6], [2.34, 4.97, 48.43], [-0.06, 15.38, 47.93], [2.15, 6.87, 46.88], [-0.02, 1.51, 46.6], [-2.21, 9.8, 46.56], [4.42, 6.47, 46.06], [1.97, 6.74, 44.19], [4.75, 8.71, 43.77], [-3.19, 9.18, 43.76], [4.26, 6.35, 43.44], [-3.36, 11.07, 42.23], [4.09, 8.24, 41.9], [-3.84, 8.71, 41.89], [2.8, 5.36, 41.48], [-3.53, 10.94, 39.53], [3.11, 7.59, 39.12], [-4.83, 8.06, 39.11], [2.63, 5.23, 38.78], [0.82, 1.98, 37.57], [2.46, 7.12, 37.24], [-5.48, 7.59, 37.23], [-2.71, 9.55, 36.82], [0.65, 1.85, 34.87], [1.48, 6.47, 34.46], [-0.65, 14.91, 34.45], [-2.88, 9.42, 34.12], [5.0, 8.83, 32.91], [-3.05, 11.32, 32.59], [4.51, 6.47, 32.58], [-4.34, 8.46, 32.22], [4.84, 8.68, 30.27], [1.77, 2.75, 29.81], [3.45, 6.12, 29.23], [-4.51, 8.31, 29.58], [3.57, 7.79, 27.49], [1.08, 2.22, 27.96], [2.61, 5.19, 27.58], [0.12, 15.17, 27.43], [-0.29, 13.19, 48.81], [-3.5, 7.09, 48.6], [-1.53, 10.28, 48.43], [1.88, 12.72, 47.93], [-1.72, 12.18, 46.88], [-3.9, 6.82, 46.6], [-0.27, 7.15, 46.56], [0.54, 11.79, 46.06], [-1.9, 12.06, 44.19], [0.87, 14.02, 43.77], [-1.26, 6.52, 43.76], [0.39, 11.66, 43.44], [-1.42, 8.41, 42.23], [0.22, 13.56, 41.9], [-1.91, 6.06, 41.89], [-1.07, 10.67, 41.48], [-1.6, 8.28, 39.53], [-0.76, 12.9, 39.12], [-2.89, 5.41, 39.11], [-1.25, 10.54, 38.78], [-3.06, 7.3, 37.57], [-1.41, 12.44, 37.24], [-3.54, 4.94, 37.23], [-0.77, 6.9, 36.82], [-3.23, 7.16, 34.87], [-2.39, 11.78, 34.46], [1.29, 12.25, 34.45], [-0.94, 6.77, 34.12], [1.12, 14.14, 32.91], [-1.11, 8.66, 32.59], [0.64, 11.78, 32.58], [-2.37, 5.79, 32.24], [1.0, 14.02, 30.32], [-2.16, 8.11, 30.08], [-0.47, 11.53, 29.54], [-2.53, 5.76, 29.74], [-0.82, 12.93, 27.59], [-2.6, 7.6, 28.13], [-1.02, 10.47, 27.87], [1.43, 12.23, 26.76], [1.64, 10.53, 48.81], [-1.56, 4.44, 48.6], [0.41, 7.62, 48.43], [3.82, 10.07, 47.93], [0.22, 9.52, 46.88], [-1.96, 4.16, 46.6], [1.67, 4.49, 46.56], [2.48, 9.13, 46.06], [0.04, 9.4, 44.19], [2.81, 11.36, 43.77], [0.68, 3.87, 43.76], [2.32, 9.0, 43.44], [0.51, 5.76, 42.23], [2.16, 10.9, 41.9], [0.03, 3.4, 41.89], [0.86, 8.02, 41.48], [0.34, 5.63, 39.53], [1.18, 10.24, 39.12], [-0.95, 2.75, 39.11], [0.69, 7.88, 38.78], [-1.12, 4.64, 37.57], [0.52, 9.78, 37.24], [-1.6, 2.28, 37.23], [1.17, 4.24, 36.82], [-1.29, 4.51, 34.87], [-0.46, 9.12, 34.46], [3.23, 9.6, 34.45], [1.0, 4.11, 34.12], [3.06, 11.49, 32.91], [0.83, 6.01, 32.59], [2.58, 9.13, 32.58], [-0.47, 3.14, 32.17], [2.82, 11.38, 30.23], [-0.13, 5.38, 29.82], [1.1, 8.46, 29.57], [-0.66, 3.0, 29.53], [1.38, 10.45, 28.36], [-0.94, 4.92, 28.01], [1.12, 8.14, 27.54], [3.71, 10.09, 27.59]], "relaxed_positions_A": [[-3.44, 8.03, 7.19], [1.78, 3.94, 7.41], [-0.29, 5.63, 7.37], [-2.71, 9.96, 7.94], [0.33, 7.88, 7.86], [0.11, 4.01, 8.18], [3.14, 6.05, 7.83], [-0.35, 10.22, 7.79], [-1.67, 12.19, 9.0], [4.17, 7.49, 9.43], [0.8, 4.12, 9.88], [1.39, 7.25, 9.89], [-3.27, 9.65, 10.17], [-0.34, 13.93, 10.81], [-2.91, 11.89, 10.84], [2.93, 7.86, 10.82], [0.38, 1.94, 11.12], [3.23, 6.09, 11.52], [-1.31, 8.5, 11.83], [-1.05, 11.45, 12.09], [-3.92, 8.3, 12.43], [1.6, 3.34, 12.7], [0.31, 5.71, 12.98], [-2.56, 9.84, 13.53], [0.0, 7.9, 13.62], [0.0, 3.92, 13.62], [2.56, 5.96, 13.71], [-0.31, 10.09, 14.26], [-1.6, 12.46, 14.54], [3.92, 7.5, 14.81], [1.02, 4.33, 15.19], [1.3, 7.34, 15.46], [-3.22, 9.71, 15.74], [-0.35, 13.84, 16.29], [-2.91, 11.9, 16.38], [2.91, 7.92, 16.38], [0.35, 1.99, 16.47], [3.22, 6.13, 17.02], [-1.3, 8.49, 17.3], [-1.02, 11.5, 17.57], [-3.92, 8.33, 17.95], [1.6, 3.38, 18.22], [0.31, 5.74, 18.5], [-2.56, 9.88, 19.05], [0.0, 7.93, 19.14], [0.0, 3.95, 19.14], [2.56, 5.99, 19.23], [-0.31, 10.13, 19.78], [-1.6, 12.49, 20.06], [3.92, 7.54, 20.33], [1.08, 4.46, 20.64], [1.28, 7.45, 20.99], [-3.18, 9.73, 21.27], [-0.32, 13.87, 21.73], [-2.95, 11.89, 21.92], [2.89, 7.94, 21.95], [0.35, 1.61, 21.87], [3.22, 6.13, 22.51], [-1.23, 8.39, 22.76], [-0.85, 11.73, 22.77], [-4.01, 8.41, 23.39], [1.91, 3.79, 24.13], [0.26, 5.77, 24.29], [-3.09, 9.77, 25.16], [-0.07, 15.75, 24.76], [-0.02, 3.88, 24.32], [2.58, 5.99, 24.69], [-0.69, 10.27, 24.97], [-1.29, 12.78, 25.54], [3.59, 7.79, 25.77], [2.37, 8.03, 7.19], [1.78, 11.9, 7.41], [-0.29, 13.59, 7.37], [3.1, 9.96, 7.94], [-5.48, 7.88, 7.86], [0.11, 11.98, 8.18], [-2.67, 6.05, 7.83], [-0.35, 2.25, 7.79], [-1.67, 4.22, 9.0], [-1.64, 7.49, 9.43], [0.8, 12.08, 9.88], [-4.42, 7.25, 9.89], [2.54, 9.65, 10.17], [-0.34, 5.96, 10.81], [2.9, 11.89, 10.84], [-2.88, 7.86, 10.82], [0.38, 9.9, 11.12], [-2.58, 6.09, 11.52], [4.5, 8.5, 11.83], [-1.05, 3.48, 12.09], [1.89, 8.3, 12.43], [1.6, 11.31, 12.7], [0.31, 13.67, 12.98], [3.25, 9.84, 13.53], [0.0, 15.87, 13.62], [0.0, 11.88, 13.62], [-3.25, 5.96, 13.71], [-0.31, 2.12, 14.26], [-1.6, 4.49, 14.54], [-1.89, 7.5, 14.81], [1.02, 12.3, 15.19], [-4.51, 7.34, 15.46], [2.59, 9.71, 15.74], [-0.35, 5.88, 16.29], [2.91, 11.9, 16.38], [-2.91, 7.92, 16.38], [0.35, 9.96, 16.47], [-2.59, 6.13, 17.02], [4.51, 8.49, 17.3], [-1.02, 3.54, 17.57], [1.89, 8.33, 17.95], [1.6, 11.34, 18.22], [0.31, 13.71, 18.5], [3.25, 9.88, 19.05], [0.0, 15.9, 19.14], [0.0, 11.92, 19.14], [-3.25, 5.99, 19.23], [-0.31, 2.16, 19.78], [-1.6, 4.52, 20.06], [-1.89, 7.54, 20.33], [1.08, 12.33, 20.68], [-4.52, 7.41, 20.97], [2.65, 9.74, 21.3], [-0.34, 6.0, 21.76], [2.94, 11.92, 21.89], [-2.86, 7.94, 21.95], [0.37, 9.83, 21.94], [-2.59, 6.12, 22.54], [4.46, 8.47, 22.94], [-0.6, 3.61, 22.64], [1.82, 8.3, 23.49], [1.63, 11.21, 23.74], [0.52, 13.69, 23.97], [3.18, 9.86, 24.82], [-0.35, 7.98, 24.89], [-0.01, 11.87, 24.37], [-3.08, 5.89, 24.83], [0.1, 2.15, 24.98], [-1.65, 4.1, 25.12], [-2.37, 7.76, 25.57], [3.55, 7.8, 48.93], [0.34, 1.7, 48.72], [2.31, 4.89, 48.54], [-0.09, 15.3, 48.05], [2.12, 6.79, 46.99], [-0.06, 1.43, 46.72], [-2.24, 9.73, 46.68], [4.38, 6.4, 46.18], [1.94, 6.67, 44.3], [4.71, 8.63, 43.89], [-3.23, 9.1, 43.88], [4.23, 6.27, 43.56], [-3.4, 10.99, 42.34], [4.06, 8.17, 42.02], [-3.88, 8.63, 42.01], [2.77, 5.28, 41.6], [-3.57, 10.86, 39.65], [3.08, 7.51, 39.23], [-4.86, 7.98, 39.22], [2.59, 5.15, 38.9], [0.78, 1.91, 37.69], [2.42, 7.05, 37.36], [-5.51, 7.52, 37.35], [-2.74, 9.48, 36.94], [0.61, 1.77, 34.99], [1.45, 6.39, 34.58], [-0.68, 14.83, 34.57], [-2.91, 9.34, 34.24], [4.96, 8.76, 33.03], [-3.08, 11.24, 32.7], [4.48, 6.4, 32.7], [-4.39, 8.39, 32.31], [4.75, 8.58, 30.29], [1.76, 2.66, 29.87], [3.24, 6.0, 29.02], [-4.55, 8.21, 29.69], [3.65, 7.88, 27.57], [1.03, 2.08, 28.05], [2.41, 4.95, 27.46], [0.11, 15.01, 27.49], [-0.33, 13.11, 48.93], [-3.53, 7.01, 48.72], [-1.57, 10.2, 48.54], [1.84, 12.65, 48.05], [-1.76, 12.1, 46.99], [-3.93, 6.74, 46.72], [-0.3, 7.07, 46.68], [0.51, 11.71, 46.18], [-1.93, 11.98, 44.3], [0.84, 13.94, 43.89], [-1.29, 6.45, 43.88], [0.35, 11.58, 43.56], [-1.46, 8.34, 42.34], [0.18, 13.48, 42.02], [-1.94, 5.98, 42.01], [-1.11, 10.59, 41.6], [-1.63, 8.2, 39.65], [-0.79, 12.82, 39.23], [-2.92, 5.33, 39.22], [-1.28, 10.46, 38.9], [-3.09, 7.22, 37.69], [-1.45, 12.36, 37.36], [-3.57, 4.86, 37.35], [-0.8, 6.82, 36.94], [-3.26, 7.08, 34.99], [-2.43, 11.7, 34.58], [1.25, 12.18, 34.57], [-0.98, 6.69, 34.24], [1.09, 14.07, 33.03], [-1.14, 8.58, 32.7], [0.6, 11.71, 32.7], [-2.4, 5.72, 32.36], [0.98, 13.93, 30.47], [-2.16, 8.06, 30.14], [-0.43, 11.64, 29.53], [-2.54, 5.69, 29.87], [-1.01, 12.83, 27.41], [-2.68, 7.51, 28.24], [-1.07, 10.43, 27.98], [1.35, 12.1, 26.66], [1.61, 10.46, 48.93], [-1.6, 4.36, 48.72], [0.37, 7.55, 48.54], [3.78, 9.99, 48.05], [0.18, 9.44, 46.99], [-1.99, 4.09, 46.72], [1.63, 4.42, 46.68], [2.45, 9.05, 46.18], [0.0, 9.32, 44.3], [2.78, 11.29, 43.89], [0.65, 3.79, 43.88], [2.29, 8.93, 43.56], [0.48, 5.68, 42.34], [2.12, 10.82, 42.02], [-0.0, 3.32, 42.01], [0.83, 7.94, 41.6], [0.31, 5.55, 39.65], [1.14, 10.17, 39.23], [-0.99, 2.67, 39.22], [0.66, 7.81, 38.9], [-1.15, 4.56, 37.69], [0.49, 9.7, 37.36], [-1.64, 2.2, 37.35], [1.13, 4.16, 36.94], [-1.33, 4.43, 34.99], [-0.49, 9.05, 34.58], [3.19, 9.52, 34.57], [0.96, 4.03, 34.24], [3.03, 11.41, 33.03], [0.79, 5.93, 32.7], [2.54, 9.05, 32.7], [-0.5, 3.06, 32.27], [2.81, 11.31, 30.32], [-0.13, 5.32, 29.95], [1.08, 8.44, 29.55], [-0.68, 2.94, 29.62], [1.38, 10.47, 28.41], [-0.94, 4.88, 28.13], [1.16, 8.12, 27.52], [3.73, 10.17, 27.63]], "largest_force_eV_per_A": 0.052}, "run_times": ["structure search with the learned potential PET-MAD and D3 (260 atoms): 669 s on 16 vCPUs (Intel Xeon).", "r²SCAN+rVV10 potentials and edges of a bulk crystal in our DFT code, 2 runs (8 to 20 atoms): 4 to 10 s each on 16 vCPUs (AMD EPYC, Intel Xeon).", "HSE06 band edges of a bulk crystal in our DFT code (20 atoms): 14 s on 60 vCPUs (Intel Xeon).", "HSE06 band edges of a bulk crystal in our DFT code (8 atoms): 6 s on 16 vCPUs (AMD EPYC).", "r²SCAN+rVV10 relaxation of a slab in our DFT code, 5 runs (120 to 260 atoms): 106 to 2,422 s each on 16 vCPUs (Intel Xeon).", "r²SCAN+rVV10 single point of a slab in our DFT code, 5 runs (120 to 260 atoms): 86 to 405 s each on 16 vCPUs (Intel Xeon)."]}